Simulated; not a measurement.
{"material": "Fm-3m ErSb(100) on Fd-3m La₂Zr₂O₇(110)", "family": "metals on semiconductors and insulators", "design": {"substrate": "La2Zr2O7", "film": "ErSb", "fit": 1}, "method": "One abrupt interface between two stoichiometric slabs in vacuum, at 0 K, with the film strained to the substrate. Indices are on the axes of each space group's standard setting. Each crystal was relaxed beforehand in r²SCAN+rVV10 in VASP. The learned potential PET-MAD ranked its faces and endings, and with D3 chose the arrangement, and but for magnetic metals and some other magnets set the film's thinning and inner displacements and each slab's far face, which DFT holds as they are. r²SCAN+rVV10 in our DFT code (PAW, 480 eV, dipole correction) relaxed up to 6 Å on each side of the interface, and the same atoms of each slab alone, for up to three pairs of endings. The values are those of the pair with the highest work of separation less the cost of its two cuts, which is the potential's less what the bare slabs gain in DFT. Band edges are those of the unstrained bulk crystals in HSE06, plus any spin–orbit shift from r²SCAN in VASP, lined up by the atoms' potentials in each slab's middle, and followed to the interface along any field there.", "check_against_measurements": {"summary": "The barriers were compared with published measurements on 249 pairs, whatever face was measured and with a pair's two barriers related by its measured gap, and were 0.45 eV off for electrons and 0.53 for holes (root mean square), with the largest misses on wide gaps. Their differences between two substrates under one metal beat predicting none, though for electrons only narrowly without the gaps of over 5 eV, but those between two metals on one substrate didn't: they were 0.44 eV off against 0.38, though 70% of those measured at 0.2 eV or more had the right sign. The works were compared with those of 62 pairs, mostly from liquid drops on ceramics or glass and then raised by 28% (the median by which the solid metals' calculated surface energies exceed their liquids' measured surface tensions), and were 0.76 J/m² too high on average, most of all on nitrides, SiC and diamond, and their differences were worse than predicting none (1.04 against 0.54 J/m²). The dipole is unchecked. Where two metals' barriers were calculated to differ by 0.65 eV or more, the measured difference was typically a third of that, so a ranking of metals is the calculation's, and may not hold in real contacts. The 25 electron barriers that were calculated at 0.6 eV or less, with 1.5 eV or more for holes, were 0.5 eV too low on average. About a fifth of the library was added after this comparison: most of its magnets, ordered alloys and semimetals, every crystal of over 24 atoms, and those with Pr, Nd or a noble gas. Eleven electron barriers with those metals, seven of them Cr's, were then 0.77 eV off, or 0.43 without Cr on BN, which was 2.2 eV too low. Three more were stopped unfinished.", "properties": {"electron barrier": {"bar": "missed, with an error in a change of substrate of 0.63 eV, against a bar of 0.40 and 1.31 for predicting no change", "least_change_taken_as_resolved": "0.65 eV"}, "hole barrier": {"bar": "missed, with an error in a change of substrate of 0.80 eV, against a bar of 0.40 and 1.71 for predicting no change", "least_change_taken_as_resolved": "0.8 eV"}}, "failed": {"a barrier's change between two metals on one substrate": "an error of 0.44 eV, against a bar of 0.40 and 0.38 for predicting no change", "work of separation": "an error in a change of 1.04 J/m², against a bar of 0.45 and 0.54 for predicting no change"}}, "known_limit": "Against measurements of liquid metals on crystals with a gap, this method's works of separation did worse than predicting no change. They are those of ideal, clean faces, and can be many times the measured ones, above all on diamond, SiC and nitrides. Where our DFT code holds a lanthanide's 4f shell in the core, it uses pslibrary's PAW files with an added f projector. That projector was set by agreement with VASP, so a repeat in VASP isn't wholly independent. Our DFT code often warns that a k-mesh, which is shifted off Γ, lacks the crystal's symmetry. For 107 bulk crystals with that warning, the HSE06 gaps were within 0.1 eV of VASP's. Its effect on the slabs is untested.", "warnings": ["The 4f electrons of Er are held in the core, as for a trivalent atom, by pslibrary's PAW files with an added f projector that was set by agreement with VASP.", "Nothing tests how far the two crystals would react in time, or whether this interface could be grown. Other faces, endings or oxygen contents can give very different values."], "caution": "Some of these results are doubtful; see the notes after them.", "substrate": {"formula": "La2Zr2O7", "space_group": "Fd-3m", "lattice_lengths_A": [10.784, 10.784, 10.784], "face": "(110)", "cells_in_the_ending": 1, "outer_planes_before_relaxing": "O₂, LaZr at 0.3 Å, O₂ at 0.7 Å, La₂Zr₂O₆ at 2.2 Å (the cut goes through a plane of O₄, and leaves it partly filled, with O₂)", "on_the_relaxed_bare_face": "each element's outermost atom lies at a depth of 0.0 Å for O, 0.2 Å for La and 0.3 Å for Zr", "hse06_gap_eV": 5.55, "r2scan_rvv10_gap_without_spin_orbit_coupling_eV": 4.49, "spin_orbit_coupling_included": true, "bare_ionisation_energy_eV": 6.65, "bare_electron_affinity_eV": 1.1}, "film": {"formula": "ErSb", "space_group": "Fm-3m", "lattice_lengths_A": [6.12, 6.12, 6.12], "face": "(100)", "cells_in_the_ending": 1, "outer_planes_before_relaxing": "ErSb, ErSb at 3.1 Å", "on_the_relaxed_bare_face": "each element's outermost atom lies at a depth of 0.0 Å for Sb and 0.3 Å for Er", "note": "The lattice lengths are the unstrained crystal's, and the bare levels the strained film's.", "bare_work_function_eV": 4.15}, "fit": "9 cells of ErSb(100) on 2 of La₂Zr₂O₇(110), with [02-1] along [1-1-2], in 164.5 Å² and 292 atoms; the film is strained by +1.7% and −4.1% in the plane and +0.4% along its normal", "values": {"electron_barrier_eV": 1.94, "hole_barrier_eV": 3.6, "work_of_separation_J_per_m2": 0.74, "shortest_distance_across_A": 2.09, "interface_dipole_eV": 1.11}, "standard_errors": {}, "definitions": {"electron_barrier_eV": "The substrate's conduction edge less the Fermi level.", "hole_barrier_eV": "The Fermi level less the substrate's valence edge.", "work_of_separation_J_per_m2": "The energy to part the interface into two relaxed slabs, with the film still strained.", "shortest_distance_across_A": "The shortest distance between an atom of the substrate and one of the film.", "interface_dipole_eV": "How far joining raises the film's levels against the substrate's, from where a common vacuum level puts them."}, "search": ["the learned potential PET-MAD, with D3's dispersion, relaxed 32 placings, and has a work of separation of 0.68 J/m² for this one", "La₂Zr₂O₇ ends, before relaxing and in one cell of its face, in O₂, LaZr at 0.3 Å, O₂ at 0.7 Å, La₂Zr₂O₆ at 2.2 Å (the cut goes through a plane of O₄, and leaves it partly filled, with O₂)", "ErSb ends, before relaxing and in one cell of its face, in ErSb, ErSb at 3.1 Å", "the potential has no spin, and was given Y in place of Er"], "other_endings": [], "bonding": "shortest distance across 2.09 Å (Er–O, the film's atom first); contacts within 1.17 times their covalent radii and 0.7 Å of both atoms' shortest: Er–O 2.4 per nm² at 2.09–2.21 Å, Sb–Zr 1.8 per nm² at 2.99–3.50 Å, Er–La 0.6 per nm² at 3.34 Å, Sb–La 3.0 per nm² at 3.53–3.75 Å", "structure": {"cell_A": [[7.625, 10.784, 0.0], [-7.625, 10.784, 0.0], [0.0, 0.0, 44.8]], "symbols": "O O La Zr O O La La Zr Zr O O O O O O O O O O La La Zr Zr O O O O La La Zr Zr O O O O O O O O O O La La Zr Zr O O O O La La Zr Zr O O O O O O O O O O La La Zr Zr O O O O La La Zr Zr O O O O O O O O O O La La Zr Zr O O O O La La Zr Zr O O O O O O O O La Zr O O O O La Zr O O La La Zr Zr O O O O O O O O O O La La Zr Zr O O O O La La Zr Zr O O O O O O O O O O La La Zr Zr O O O O La La Zr Zr O O O O O O O O O O La La Zr Zr O O O O La La Zr Zr O O O O O O O O O O La La Zr Zr O O O O La La Zr Zr O O O O O O O O La Zr O O Er Sb Er Sb Er Sb Er Sb Er Sb Er Sb Er Sb Er Sb Er Sb Er Sb Er Sb Er Sb Er Sb Er Sb Er Sb Er Sb Er Sb Er Sb Er Sb Er Sb Er Sb Er Sb Er Sb Er Sb Er Sb Er Sb Er Sb Er Sb Er Sb Er Sb Er Sb Er Sb Er Sb Er Sb Er Sb Er Sb", "substrate_atoms": 220, "positions_from_the_learned_potential_A": [[-1.7, 18.92, 6.73], [1.7, 8.14, 6.73], [3.81, 9.62, 6.96], [-0.0, 9.26, 7.05], [-6.13, 10.79, 7.28], [-1.49, 10.79, 7.28], [1.93, 6.74, 8.73], [-1.93, 17.53, 8.73], [-5.82, 11.99, 8.9], [-1.81, 11.98, 8.9], [3.81, 8.34, 8.77], [0.0, 5.55, 8.88], [0.0, 2.13, 8.82], [-3.81, 11.46, 8.6], [0.0, 8.57, 8.89], [-3.81, 16.01, 8.81], [-6.03, 10.75, 10.42], [-5.37, 13.49, 10.27], [-2.26, 13.5, 10.27], [-1.6, 10.75, 10.42], [-0.0, 4.05, 10.57], [3.81, 9.31, 10.81], [-0.0, 9.36, 10.8], [-3.81, 14.9, 10.58], [-1.6, 18.89, 11.06], [-2.24, 16.17, 11.09], [2.24, 5.39, 11.08], [1.6, 8.11, 11.06], [-1.91, 12.13, 12.62], [-5.72, 12.13, 12.62], [-1.91, 17.52, 12.62], [1.91, 6.74, 12.62], [0.0, 2.7, 12.62], [-3.81, 10.78, 12.62], [3.81, 7.63, 12.62], [0.0, 5.85, 12.62], [-3.81, 13.94, 12.62], [0.0, 10.32, 12.62], [-2.23, 16.18, 14.2], [-1.58, 18.87, 14.2], [1.58, 8.09, 14.2], [2.23, 5.39, 14.2], [3.81, 9.44, 14.53], [0.0, 4.04, 14.53], [-3.81, 14.83, 14.53], [0.0, 9.44, 14.53], [-5.39, 13.48, 14.85], [-6.05, 10.78, 14.85], [-1.58, 10.78, 14.85], [-2.23, 13.48, 14.85], [1.91, 6.74, 16.43], [-1.91, 17.52, 16.43], [-5.72, 12.13, 16.43], [-1.91, 12.13, 16.43], [3.81, 8.09, 16.43], [0.0, 5.39, 16.43], [0.0, 2.23, 16.43], [-3.81, 11.25, 16.43], [0.0, 8.55, 16.43], [-3.81, 15.71, 16.43], [-6.05, 10.78, 18.01], [-5.39, 13.48, 18.01], [-2.23, 13.48, 18.01], [-1.58, 10.78, 18.01], [0.0, 4.04, 18.34], [3.81, 9.44, 18.34], [-0.0, 9.44, 18.34], [-3.81, 14.83, 18.34], [-1.58, 18.87, 18.66], [-2.23, 16.18, 18.66], [2.23, 5.39, 18.66], [1.58, 8.09, 18.66], [-1.91, 12.13, 20.24], [-5.72, 12.13, 20.24], [-1.91, 17.52, 20.24], [1.91, 6.74, 20.24], [0.0, 2.7, 20.24], [-3.81, 10.78, 20.24], [3.81, 7.63, 20.24], [0.0, 5.85, 20.24], [-3.81, 13.94, 20.24], [0.0, 10.32, 20.24], [-2.24, 16.19, 21.8], [-1.61, 18.88, 21.87], [1.61, 8.17, 21.7], [2.26, 5.45, 21.84], [3.77, 9.24, 22.05], [-0.0, 4.08, 22.26], [-3.82, 14.94, 22.29], [0.03, 9.38, 22.12], [-5.43, 13.58, 22.56], [-6.01, 10.8, 22.47], [-1.46, 10.8, 22.75], [-2.23, 13.54, 22.65], [1.91, 6.64, 24.33], [-1.86, 17.51, 24.12], [-5.82, 12.09, 23.94], [-1.77, 12.19, 24.09], [3.75, 8.32, 24.23], [-0.03, 5.53, 23.99], [-0.05, 2.16, 24.12], [-3.8, 11.76, 24.37], [0.22, 8.49, 23.95], [-3.77, 15.98, 24.08], [-6.23, 10.82, 25.44], [-1.48, 11.1, 26.01], [3.59, 9.9, 25.87], [0.08, 20.12, 25.89], [-0.69, 18.12, 26.21], [1.19, 7.93, 26.4], [-1.7, 8.13, 6.73], [1.7, 18.92, 6.73], [-3.82, 9.62, 6.96], [-0.0, 20.04, 7.05], [1.49, 10.79, 7.28], [6.13, 10.79, 7.28], [1.93, 17.53, 8.73], [-1.93, 6.74, 8.73], [1.81, 11.99, 8.9], [5.82, 11.98, 8.9], [-3.82, 8.34, 8.77], [0.0, 16.33, 8.88], [0.0, 12.92, 8.82], [3.81, 11.46, 8.6], [0.0, 19.35, 8.89], [3.81, 16.01, 8.81], [1.6, 10.75, 10.42], [2.25, 13.49, 10.27], [5.37, 13.5, 10.27], [6.03, 10.75, 10.42], [-0.0, 14.84, 10.57], [-3.81, 9.31, 10.81], [-0.0, 20.14, 10.8], [3.81, 14.9, 10.58], [-1.6, 8.11, 11.06], [-2.24, 5.39, 11.09], [2.24, 16.17, 11.08], [1.6, 18.89, 11.06], [5.72, 12.13, 12.62], [1.91, 12.13, 12.62], [-1.91, 6.74, 12.62], [1.91, 17.52, 12.62], [0.0, 13.48, 12.62], [3.81, 10.78, 12.62], [-3.81, 7.63, 12.62], [-0.0, 16.64, 12.62], [3.81, 13.94, 12.62], [-0.0, 21.11, 12.62], [-2.23, 5.39, 14.2], [-1.58, 8.09, 14.2], [1.58, 18.87, 14.2], [2.23, 16.18, 14.2], [-3.81, 9.44, 14.53], [-0.0, 14.83, 14.53], [3.81, 14.83, 14.53], [0.0, 20.22, 14.53], [2.23, 13.48, 14.85], [1.58, 10.78, 14.85], [6.05, 10.78, 14.85], [5.39, 13.48, 14.85], [1.91, 17.52, 16.43], [-1.91, 6.74, 16.43], [1.91, 12.13, 16.43], [5.72, 12.13, 16.43], [-3.81, 8.09, 16.43], [-0.0, 16.18, 16.43], [0.0, 13.02, 16.43], [3.81, 11.25, 16.43], [-0.0, 19.33, 16.43], [3.81, 15.71, 16.43], [1.58, 10.78, 18.01], [2.23, 13.48, 18.01], [5.39, 13.48, 18.01], [6.05, 10.78, 18.01], [-0.0, 14.83, 18.34], [-3.81, 9.44, 18.34], [-0.0, 20.22, 18.34], [3.81, 14.83, 18.34], [-1.58, 8.09, 18.66], [-2.23, 5.39, 18.66], [2.23, 16.18, 18.66], [1.58, 18.87, 18.66], [5.72, 12.13, 20.24], [1.91, 12.13, 20.24], [-1.91, 6.74, 20.24], [1.91, 17.52, 20.24], [0.0, 13.48, 20.24], [3.81, 10.78, 20.24], [-3.81, 7.63, 20.24], [-0.0, 16.64, 20.24], [3.81, 13.94, 20.24], [-0.0, 21.11, 20.24], [-2.26, 5.4, 21.78], [-1.61, 8.15, 21.81], [1.52, 19.02, 21.59], [2.27, 16.16, 21.73], [-3.96, 9.22, 22.04], [0.06, 14.95, 22.2], [3.79, 14.89, 22.25], [-0.02, 20.17, 22.13], [2.19, 13.52, 22.46], [1.68, 10.8, 22.4], [5.95, 10.77, 22.47], [5.38, 13.48, 22.58], [1.94, 17.31, 24.78], [-2.01, 6.72, 23.93], [1.81, 12.1, 23.89], [5.79, 12.02, 23.98], [-4.17, 8.14, 24.01], [0.07, 16.35, 23.95], [0.06, 13.07, 24.18], [3.77, 11.87, 24.5], [0.15, 19.36, 24.03], [3.77, 15.92, 24.08], [1.45, 10.61, 25.24], [5.98, 10.45, 25.41], [-3.8, 9.77, 25.74], [-0.14, 9.32, 25.76], [-1.92, 8.44, 25.44], [-5.63, 8.48, 26.56], [1.39, 10.67, 37.78], [-1.57, 11.27, 38.07], [-1.57, 11.27, 34.87], [1.4, 10.67, 34.78], [1.34, 10.66, 31.71], [-1.57, 11.3, 31.68], [-1.55, 11.39, 28.25], [1.42, 10.67, 28.58], [4.78, 13.07, 37.78], [1.82, 13.67, 38.07], [1.82, 13.67, 34.87], [4.78, 13.07, 34.78], [4.8, 13.1, 31.67], [1.82, 13.66, 31.81], [1.81, 13.63, 28.82], [4.78, 13.02, 28.41], [0.54, 4.68, 37.78], [-2.42, 5.28, 38.07], [-2.42, 5.28, 34.87], [0.55, 4.68, 34.78], [0.56, 4.7, 31.63], [-2.41, 5.31, 31.78], [-2.4, 5.26, 28.77], [0.57, 4.66, 28.4], [3.93, 7.08, 37.78], [0.97, 7.68, 38.07], [0.97, 7.68, 34.87], [3.94, 7.08, 34.78], [3.95, 7.06, 31.66], [0.99, 7.67, 31.75], [1.0, 7.64, 28.52], [3.97, 7.16, 28.42], [-0.3, 20.26, 37.78], [4.36, 10.07, 38.07], [4.36, 10.07, 34.87], [-0.3, 20.26, 34.78], [-0.27, 20.23, 31.79], [4.35, 10.09, 31.96], [4.33, 10.1, 29.14], [-0.39, 20.36, 28.82], [-4.54, 11.87, 37.78], [0.12, 1.69, 38.07], [0.12, 1.69, 34.87], [-4.54, 11.87, 34.78], [-4.51, 11.84, 31.65], [0.14, 1.7, 31.79], [0.14, 1.73, 28.77], [-4.55, 11.85, 28.48], [-1.15, 14.27, 37.78], [-4.11, 14.87, 38.07], [-4.11, 14.87, 34.87], [-1.15, 14.27, 34.78], [-1.15, 14.28, 31.6], [-4.11, 14.86, 31.76], [-4.08, 14.89, 28.74], [-1.12, 14.35, 28.35], [2.24, 16.66, 37.78], [-0.72, 17.26, 38.07], [-0.72, 17.26, 34.87], [2.24, 16.66, 34.78], [2.21, 16.67, 31.64], [-0.72, 17.26, 31.7], [-0.72, 17.39, 28.19], [2.27, 16.53, 28.47], [-2.0, 8.28, 37.78], [-4.96, 8.87, 38.07], [-4.96, 8.87, 34.87], [-1.99, 8.28, 34.78], [-1.97, 8.32, 31.68], [-4.95, 8.86, 31.8], [-5.12, 8.74, 28.69], [-2.03, 8.32, 28.56]], "relaxed_positions_A": [[-1.7, 18.92, 6.73], [1.7, 8.14, 6.73], [3.81, 9.62, 6.96], [-0.0, 9.26, 7.05], [-6.13, 10.79, 7.28], [-1.49, 10.79, 7.28], [1.93, 6.74, 8.73], [-1.93, 17.53, 8.73], [-5.82, 11.99, 8.9], [-1.81, 11.98, 8.9], [3.81, 8.34, 8.77], [0.0, 5.55, 8.88], [0.0, 2.13, 8.82], [-3.81, 11.46, 8.6], [0.0, 8.57, 8.89], [-3.81, 16.01, 8.81], [-6.03, 10.75, 10.42], [-5.37, 13.49, 10.27], [-2.26, 13.5, 10.27], [-1.6, 10.75, 10.42], [-0.0, 4.05, 10.57], [3.81, 9.31, 10.81], [-0.0, 9.36, 10.8], [-3.81, 14.9, 10.58], [-1.6, 18.89, 11.06], [-2.24, 16.17, 11.09], [2.24, 5.39, 11.08], [1.6, 8.11, 11.06], [-1.91, 12.13, 12.62], [-5.72, 12.13, 12.62], [-1.91, 17.52, 12.62], [1.91, 6.74, 12.62], [0.0, 2.7, 12.62], [-3.81, 10.78, 12.62], [3.81, 7.63, 12.62], [0.0, 5.85, 12.62], [-3.81, 13.94, 12.62], [0.0, 10.32, 12.62], [-2.23, 16.18, 14.2], [-1.58, 18.87, 14.2], [1.58, 8.09, 14.2], [2.23, 5.39, 14.2], [3.81, 9.44, 14.53], [0.0, 4.04, 14.53], [-3.81, 14.83, 14.53], [0.0, 9.44, 14.53], [-5.39, 13.48, 14.85], [-6.05, 10.78, 14.85], [-1.58, 10.78, 14.85], [-2.23, 13.48, 14.85], [1.91, 6.74, 16.43], [-1.91, 17.52, 16.43], [-5.72, 12.13, 16.43], [-1.91, 12.13, 16.43], [3.81, 8.09, 16.43], [0.0, 5.39, 16.43], [0.0, 2.23, 16.43], [-3.81, 11.25, 16.43], [0.0, 8.55, 16.43], [-3.81, 15.71, 16.43], [-6.05, 10.78, 18.01], [-5.39, 13.48, 18.01], [-2.23, 13.48, 18.01], [-1.58, 10.78, 18.01], [0.0, 4.04, 18.34], [3.81, 9.44, 18.34], [0.0, 9.44, 18.34], [-3.81, 14.83, 18.34], [-1.58, 18.87, 18.66], [-2.23, 16.18, 18.66], [2.23, 5.39, 18.66], [1.58, 8.09, 18.66], [-1.91, 12.13, 20.24], [-5.72, 12.13, 20.24], [-1.91, 17.52, 20.24], [1.91, 6.74, 20.24], [0.0, 2.7, 20.24], [-3.81, 10.78, 20.24], [3.81, 7.63, 20.24], [0.0, 5.85, 20.24], [-3.81, 13.94, 20.24], [0.0, 10.32, 20.24], [-2.23, 16.19, 21.81], [-1.61, 18.87, 21.86], [1.61, 8.14, 21.74], [2.25, 5.44, 21.84], [3.79, 9.26, 22.06], [-0.01, 4.07, 22.26], [-3.82, 14.94, 22.29], [0.03, 9.38, 22.12], [-5.43, 13.57, 22.53], [-6.01, 10.8, 22.46], [-1.46, 10.8, 22.74], [-2.22, 13.53, 22.62], [1.89, 6.67, 24.26], [-1.85, 17.48, 24.13], [-5.81, 12.1, 23.94], [-1.78, 12.2, 24.07], [3.78, 8.32, 24.24], [-0.03, 5.55, 23.97], [-0.04, 2.17, 24.11], [-3.79, 11.72, 24.32], [0.23, 8.54, 23.97], [-3.78, 15.96, 24.08], [-6.23, 10.8, 25.41], [-1.49, 11.1, 26.06], [3.6, 9.88, 25.88], [0.08, 20.12, 25.87], [-0.65, 18.1, 26.24], [1.16, 7.92, 26.42], [-1.7, 8.13, 6.73], [1.7, 18.92, 6.73], [-3.82, 9.62, 6.96], [-0.0, 20.04, 7.05], [1.49, 10.79, 7.28], [6.13, 10.79, 7.28], [1.93, 17.53, 8.73], [-1.93, 6.74, 8.73], [1.81, 11.99, 8.9], [5.82, 11.98, 8.9], [-3.82, 8.34, 8.77], [0.0, 16.33, 8.88], [0.0, 12.92, 8.82], [3.81, 11.46, 8.6], [0.0, 19.35, 8.89], [3.81, 16.01, 8.81], [1.6, 10.75, 10.42], [2.25, 13.49, 10.27], [5.37, 13.5, 10.27], [6.03, 10.75, 10.42], [-0.0, 14.84, 10.57], [-3.81, 9.31, 10.81], [-0.0, 20.14, 10.8], [3.81, 14.9, 10.58], [-1.6, 8.11, 11.06], [-2.24, 5.39, 11.09], [2.24, 16.17, 11.08], [1.6, 18.89, 11.06], [5.72, 12.13, 12.62], [1.91, 12.13, 12.62], [-1.91, 6.74, 12.62], [1.91, 17.52, 12.62], [0.0, 13.48, 12.62], [3.81, 10.78, 12.62], [-3.81, 7.63, 12.62], [0.0, 16.64, 12.62], [3.81, 13.94, 12.62], [0.0, 21.11, 12.62], [-2.23, 5.39, 14.2], [-1.58, 8.09, 14.2], [1.58, 18.87, 14.2], [2.23, 16.18, 14.2], [-3.81, 9.44, 14.53], [0.0, 14.83, 14.53], [3.81, 14.83, 14.53], [0.0, 20.22, 14.53], [2.23, 13.48, 14.85], [1.58, 10.78, 14.85], [6.05, 10.78, 14.85], [5.39, 13.48, 14.85], [1.91, 17.52, 16.43], [-1.91, 6.74, 16.43], [1.91, 12.13, 16.43], [5.72, 12.13, 16.43], [-3.81, 8.09, 16.43], [0.0, 16.18, 16.43], [0.0, 13.02, 16.43], [3.81, 11.25, 16.43], [0.0, 19.33, 16.43], [3.81, 15.71, 16.43], [1.58, 10.78, 18.01], [2.23, 13.48, 18.01], [5.39, 13.48, 18.01], [6.05, 10.78, 18.01], [0.0, 14.83, 18.34], [-3.81, 9.44, 18.34], [0.0, 20.22, 18.34], [3.81, 14.83, 18.34], [-1.58, 8.09, 18.66], [-2.23, 5.39, 18.66], [2.23, 16.18, 18.66], [1.58, 18.87, 18.66], [5.72, 12.13, 20.24], [1.91, 12.13, 20.24], [-1.91, 6.74, 20.24], [1.91, 17.52, 20.24], [0.0, 13.48, 20.24], [3.81, 10.78, 20.24], [-3.81, 7.63, 20.24], [0.0, 16.64, 20.24], [3.81, 13.94, 20.24], [0.0, 21.11, 20.24], [-2.26, 5.4, 21.79], [-1.6, 8.13, 21.82], [1.52, 19.02, 21.59], [2.27, 16.15, 21.71], [-3.96, 9.23, 22.06], [0.08, 14.94, 22.2], [3.79, 14.89, 22.26], [-0.02, 20.16, 22.13], [2.19, 13.51, 22.45], [1.68, 10.79, 22.4], [5.95, 10.76, 22.48], [5.39, 13.48, 22.56], [1.92, 17.3, 24.84], [-2.03, 6.71, 23.95], [1.81, 12.1, 23.89], [5.79, 12.04, 23.98], [-4.18, 8.12, 24.03], [0.09, 16.34, 23.96], [0.06, 13.05, 24.17], [3.78, 11.85, 24.48], [0.15, 19.33, 24.03], [3.76, 15.89, 24.09], [1.46, 10.61, 25.25], [5.99, 10.45, 25.4], [-3.79, 9.77, 25.75], [-0.14, 9.34, 25.79], [-1.91, 8.47, 25.42], [-5.63, 8.5, 26.6], [1.39, 10.68, 37.73], [-1.57, 11.28, 38.02], [-1.57, 11.28, 34.81], [1.4, 10.68, 34.73], [1.33, 10.66, 31.69], [-1.57, 11.3, 31.64], [-1.56, 11.41, 28.24], [1.41, 10.67, 28.58], [4.78, 13.08, 37.73], [1.82, 13.68, 38.02], [1.82, 13.68, 34.81], [4.78, 13.08, 34.73], [4.79, 13.1, 31.68], [1.81, 13.67, 31.77], [1.81, 13.63, 28.81], [4.77, 13.03, 28.45], [0.54, 4.69, 37.73], [-2.42, 5.29, 38.02], [-2.42, 5.29, 34.81], [0.55, 4.69, 34.73], [0.55, 4.71, 31.63], [-2.42, 5.31, 31.74], [-2.4, 5.26, 28.78], [0.56, 4.65, 28.43], [3.93, 7.09, 37.73], [0.97, 7.69, 38.02], [0.97, 7.69, 34.81], [3.94, 7.09, 34.73], [3.95, 7.07, 31.64], [0.98, 7.68, 31.72], [1.0, 7.62, 28.5], [3.97, 7.17, 28.44], [-0.3, 20.27, 37.73], [4.36, 10.08, 38.02], [4.36, 10.08, 34.81], [-0.3, 20.27, 34.73], [-0.27, 20.23, 31.76], [4.35, 10.09, 31.92], [4.31, 10.13, 29.13], [-0.42, 20.38, 28.81], [-4.54, 11.88, 37.73], [0.12, 1.69, 38.02], [0.12, 1.69, 34.81], [-4.54, 11.88, 34.73], [-4.51, 11.85, 31.62], [0.13, 1.7, 31.77], [0.13, 1.74, 28.8], [-4.57, 11.87, 28.48], [-1.15, 14.28, 37.73], [-4.11, 14.87, 38.02], [-4.11, 14.87, 34.81], [-1.15, 14.28, 34.73], [-1.15, 14.29, 31.58], [-4.11, 14.87, 31.7], [-4.09, 14.89, 28.71], [-1.13, 14.36, 28.36], [2.24, 16.67, 37.73], [-0.72, 17.27, 38.02], [-0.72, 17.27, 34.81], [2.24, 16.67, 34.73], [2.21, 16.67, 31.63], [-0.73, 17.27, 31.68], [-0.72, 17.39, 28.21], [2.27, 16.52, 28.47], [-2.0, 8.28, 37.73], [-4.96, 8.88, 38.02], [-4.96, 8.88, 34.81], [-1.99, 8.29, 34.73], [-1.98, 8.33, 31.64], [-4.95, 8.87, 31.76], [-5.14, 8.73, 28.67], [-2.04, 8.29, 28.53]], "largest_force_eV_per_A": 0.035}, "notes_on_the_results": {"warnings": ["La₂Zr₂O₇'s bare levels, and so the dipole, are those of its partly filled plane, and may be far from a real surface's. So may the line-up, where the crystals hardly bond.", "ErSb has few states at its Fermi level, which its faces, strain or doping can therefore move, and it's calculated without spin–orbit coupling.", "The joined cell has rearranged, moving an atom of O in La₂Zr₂O₇ by 1.2 Å, and another search could end elsewhere."]}, "run_times": ["structure search with the learned potential PET-MAD and D3 (292 atoms): 612 s on 16 vCPUs (AMD EPYC).", "r²SCAN+rVV10 potentials and edges of a bulk crystal in our DFT code (22 atoms): 9 s on 16 vCPUs (AMD EPYC).", "HSE06 band edges of a bulk crystal in our DFT code (22 atoms): 13 s on 60 vCPUs (AMD EPYC).", "r²SCAN+rVV10 relaxation of a slab in our DFT code, 3 runs (72 to 292 atoms): 162 to 1,791 s each on 16 vCPUs (Intel Xeon).", "r²SCAN+rVV10 single point of a slab in our DFT code, 3 runs (72 to 292 atoms): 49 to 927 s each on 16 vCPUs (Intel Xeon)."]}